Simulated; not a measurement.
{"subject": "Diffusion of Ru along the coincidence interface of Rh(111) with Ti-terminated TiN(111)", "series": ["Solutes and the host's own atoms diffusing along the coincidence interface of Rh(111) with Ti-terminated TiN(111), in which the moving element changes", "Diffusion of Ru along interfaces of Rh (fcc), in which the liner or cap changes"], "method": "Plane-wave PAW r²SCAN, at a cutoff of 510 eV, with no spin–orbit coupling, zero-point energy, tunnelling or entropy. The periodic cell has 187 sites and one defect, 10.7 Å from its images. Its size is fixed, as are the atoms at its second interface, 13.2 Å away through the Rh and 9.4 Å on the other side. The perfect crystal's cell has 108 sites, and meshes that are about as dense. A learned potential proposed the defect's forms and the hops between them, some of several atoms at once, from 4.5 Å into the Rh, where heights are negative, to 1.0 Å beyond the interface. The guest wasn't tried on the sites of the TiN or inside that, where it may lie lower. An optimiser of ours then relaxed on r²SCAN's forces the forms that might be lowest, and the forms and saddles of the lowest routes, aiming at 0.03 eV/Å, on 4 k-points and with a Gaussian smearing of 0.25 eV. Those runs had no spin. It passed by those of the host's hops that the potential, corrected by the case's DFT results, put about 0.3 eV or more under their route's top. Hops in which atoms pass from site to site in a ring round the cell were left out. Each relaxed hop was traced from end to end, in steps that move no atom by more than about 1 Å, so a short one may have no points but its ends and its top. No frequencies were calculated. Each energy is a single point on 25 k-points, with a search for lower electronic states, extrapolated from a smearing of 0.15 eV. There the program solves a few k-points and interpolates to the rest, and the search's trials take a coarser mesh. The other methods are such single points on r²SCAN's deciding structures, on 25 k-points, scaled to their own volume of Rh: PBEsol (480 eV, lengths × 0.9943) and RPBE (480 eV, lengths × 1.0142). Lengths, charges and moments are r²SCAN's. A route is a chain of hops that carries Ru on without end, at least partly along the named direction, and its migration barrier is its highest point over that defect's lowest form. A guest and its vacancy or extra atom travel together, within about half the cell's width, so routes on which they part are left out. Each activation energy counts from the lowest state in its own cell, so where the interface binds the mover it can have a higher one than the crystal and still carry more. An activation energy adds the cost of forming that defect from the lowest state of Ru in the same cell, with the host's atoms taken from or given to the perfect crystal.", "known_errors": "In random cases without a gap, a second search, twice as hard and on another potential, changed the easiest direction's value by 0.03 eV on average (2% of the mean value), and by over 0.1 eV in 4 of 32, and the other direction's by 0.02 eV on average (1% of the mean value), and by over 0.1 eV in 3 of 32. In tests, mostly of metals' grain boundaries, a new search in a cell of about twice the area changed the easiest direction's value by 0.15 eV on average (8% of the mean value), and by over 0.1 eV in 7 of 12, and the other direction's by 0.13 eV on average (6% of the mean value), and by over 0.1 eV in 3 of 11. One ordered boundary or interface at 0 K isn't a real one, which is more disordered and has many routes.", "lab_check": "This sort missed its lab check, of activation energies along wires' interfaces. Differences between liners or caps were off by 0.39 eV, or 128% of their measured size. Real liners and caps are often amorphous, and ours are crystals.", "clean_interface": {"method": "r²SCAN", "surface_cells_of_wire_and_partner": [16, 13], "angle_between_their_shortest_lattice_vectors_deg": 13.9, "wire_strain_percent": 0, "partner_principal_strains_percent": [-0.4, -0.4], "wire_thickness_A": 13.2, "partner_thickness_A": 9.4, "wire_atoms_in_a_full_layer": 16, "wire_atoms_added_at_the_interface": 0, "wires_outer_layers": [{"atoms": 16, "spacing_from_the_partners_first_layer_A": 2.15}], "pairs_across_the_interface": {"Rh-N": {"shortest_A": 3.32}, "Rh-Ti": {"shortest_A": 2.34, "within_3.62_A": {"pairs_per_nm2": 54.0, "mean_A": 2.91}}}, "work_of_separation_J_m2": 5.56, "work_of_parting_one_layer_within_the_wire_J_m2": 3.4, "found_by": "learned potentials' searches over translations and the number of the wire's atoms, with the lowest forms relaxed in r²SCAN. The orientation and termination were chosen, and the interface was kept sharp."}, "doubts": ["Some of these results are doubtful; see the notes after them."], "in_the_perfect_crystal": [{"defect": "Ru on a site", "searched": {"PET-MAD": {"starts": 5, "forms": 1}, "r²SCAN": {"forms": 1}}, "forms": [{"form": "A", "Ru": {"neighbours_A": {"Rh": [2.67, 2.67, 2.67, 2.67, 2.67, 2.67, 2.67, 2.67, 2.67, 2.67, 2.67, 2.67]}, "next_atom_beyond_those_A": 3.8, "Voronoi_volume_A3": 13.5, "from_the_nearest_Rh_site_A": 0.0, "Bader_charge_e": 0.25}, "over_the_lowest_form_eV": {"r²SCAN": 0.0}}], "lowest_form_over_the_lowest_state_of_Ru_here_eV": {"r²SCAN": 0.0, "PBEsol": 0.0, "RPBE": 0.0}}, {"defect": "Ru in place of Rh, with one Rh vacancy", "searched": {"PET-MAD": {"starts": 20, "forms": 5, "paths": 11}, "r²SCAN": {"forms": 5, "paths": 1}}, "forms": [{"form": "A", "Ru": {"neighbours_A": {"Rh": [2.66, 2.66, 2.66, 2.66, 2.67, 2.67, 2.68, 2.68, 2.68, 2.68, 2.69, 2.69]}, "next_atom_beyond_those_A": 3.79, "Voronoi_volume_A3": 13.6, "from_the_nearest_Rh_site_A": 0.02, "Bader_charge_e": 0.25}, "emptiest_Rh_site_before_it_was_emptied": {"neighbours_A": {"Rh": [2.69, 2.69, 2.69, 2.69, 2.69, 2.69, 2.69, 2.69, 2.69, 2.69, 2.69, 2.69]}, "next_atom_beyond_those_A": 3.8, "Voronoi_volume_A3": 13.7}, "nearest_atom_to_that_site_now_A": 2.64, "Ru_to_that_A": 5.35, "over_the_lowest_form_eV": {"r²SCAN": 0.0}}, {"form": "B", "Ru": {"neighbours_A": {"Rh": [2.66, 2.66, 2.66, 2.66, 2.67, 2.67, 2.67, 2.67, 2.69, 2.69, 2.69, 2.69]}, "next_atom_beyond_those_A": 3.8, "Voronoi_volume_A3": 13.5, "from_the_nearest_Rh_site_A": 0.02, "Bader_charge_e": 0.23}, "emptiest_Rh_site_before_it_was_emptied": {"neighbours_A": {"Rh": [2.69, 2.69, 2.69, 2.69, 2.69, 2.69, 2.69, 2.69, 2.69, 2.69, 2.69, 2.69]}, "next_atom_beyond_those_A": 3.8, "Voronoi_volume_A3": 13.7}, "nearest_atom_to_that_site_now_A": 2.64, "Ru_to_that_A": 3.78, "over_the_lowest_form_eV": {"r²SCAN": 0.02}}, {"form": "C", "Ru": {"neighbours_A": {"Rh": [2.67, 2.67, 2.67, 2.67, 2.67, 2.67, 2.67, 2.68, 2.68, 2.68, 2.69, 2.69]}, "next_atom_beyond_those_A": 3.8, "Voronoi_volume_A3": 13.5, "from_the_nearest_Rh_site_A": 0.0, "Bader_charge_e": 0.24}, "emptiest_Rh_site_before_it_was_emptied": {"neighbours_A": {"Rh": [2.69, 2.69, 2.69, 2.69, 2.69, 2.69, 2.69, 2.69, 2.69, 2.69, 2.69, 2.69]}, "next_atom_beyond_those_A": 3.8, "Voronoi_volume_A3": 13.7}, "nearest_atom_to_that_site_now_A": 2.64, "Ru_to_that_A": 4.65, "over_the_lowest_form_eV": {"r²SCAN": 0.05}}, {"form": "D", "Ru": {"neighbours_A": {"Rh": [2.63, 2.63, 2.64, 2.64, 2.66, 2.66, 2.66, 2.68, 2.68, 2.68, 2.68]}, "next_atom_beyond_those_A": 3.76, "Voronoi_volume_A3": 14.3, "from_the_nearest_Rh_site_A": 0.01, "Bader_charge_e": 0.25}, "emptiest_Rh_site_before_it_was_emptied": {"neighbours_A": {"Rh": [2.69, 2.69, 2.69, 2.69, 2.69, 2.69, 2.69, 2.69, 2.69, 2.69, 2.69, 2.69]}, "next_atom_beyond_those_A": 3.8, "Voronoi_volume_A3": 13.7}, "nearest_atom_to_that_site_now_A": 2.63, "Ru_to_that_A": 2.67, "over_the_lowest_form_eV": {"r²SCAN": 0.08}}], "lowest_form_over_the_lowest_state_of_Ru_here_eV": {"r²SCAN": 1.79, "PBEsol": 2.03, "RPBE": 1.68}, "main_hops": [{"hop": 1, "between_forms": ["D", "D"], "atoms_that_move_A": [["Ru", 2.66]], "Ru_at_the_top": {"neighbours_A": {"Rh": [2.44, 2.44, 2.44, 2.44, 2.88, 2.89, 2.9, 2.9]}, "next_atom_beyond_those_A": 3.53, "Voronoi_volume_A3": 17.0, "Bader_charge_e": 0.4, "moment_muB": 1.63}, "top_over_its_two_ends_eV": {"r²SCAN": [2.04, 2.04]}, "top_over_the_lowest_form_eV": {"r²SCAN": 2.12}}], "lowest_route_in_any_direction": {"hops_in_a_repeat": 4, "repeat_A": 2.69, "highest_hop": 1, "migration_barrier_eV": {"r²SCAN": 2.12, "PBEsol": 2.4, "RPBE": 2.08}}}, {"defect": "Ru as an interstitial, or on a site beside an interstitial Rh atom", "not_calculated": "The learned potential put this defect's forms, and any routes that it found, over 1 eV above another's."}], "at_the_interface": [{"defect": "Ru on a site", "searched": {"PET-MAD": {"starts": 28, "forms": 12}, "r²SCAN": {"forms": 7}}, "forms": [{"form": "A", "Ru": {"height_A": -3.39, "neighbours_A": {"Rh": [2.63, 2.63, 2.63, 2.67, 2.67, 2.67, 2.68, 2.68, 2.68, 2.7, 2.7, 2.7]}, "next_atom_beyond_those_A": 3.78, "Voronoi_volume_A3": 13.5, "from_the_nearest_Rh_site_A": 0.0, "Bader_charge_e": 0.22}, "over_the_lowest_form_eV": {"r²SCAN": 0.0}}], "lowest_form_over_the_lowest_state_of_Ru_here_eV": {"r²SCAN": 0.0, "PBEsol": 0.0, "RPBE": 0.0}}, {"defect": "Ru in place of Rh, with one Rh vacancy", "searched": {"PET-MAD": {"starts": 292, "forms": 265, "paths": 284}, "r²SCAN": {"forms": 25, "paths": 6, "further_tops_looked_at": 4}}, "forms": [{"form": "A", "Ru": {"height_A": -3.32, "neighbours_A": {"Rh": [2.64, 2.65, 2.65, 2.66, 2.66, 2.67, 2.67, 2.68, 2.68, 2.7, 2.75, 2.76]}, "next_atom_beyond_those_A": 3.78, "Voronoi_volume_A3": 13.6, "from_the_nearest_Rh_site_A": 0.06, "Bader_charge_e": 0.21}, "emptiest_Rh_site_before_it_was_emptied": {"height_A": -1.18, "neighbours_A": {"Ti": [2.34], "Rh": [2.65, 2.65, 2.65, 2.66, 2.68, 2.69, 2.7, 2.71, 2.73]}, "next_atom_beyond_those_A": 3.4, "Voronoi_volume_A3": 14.0}, "nearest_atom_to_that_site_now_A": 2.12, "Ru_to_that_A": 3.81, "over_the_lowest_form_eV": {"r²SCAN": 0.0}}, {"form": "B", "Ru": {"height_A": -3.36, "neighbours_A": {"Rh": [2.63, 2.63, 2.64, 2.64, 2.64, 2.65, 2.67, 2.67, 2.67, 2.69, 2.7]}, "next_atom_beyond_those_A": 3.76, "Voronoi_volume_A3": 14.2, "from_the_nearest_Rh_site_A": 0.09, "Bader_charge_e": 0.22}, "emptiest_Rh_site_before_it_was_emptied": {"height_A": -1.18, "neighbours_A": {"Ti": [2.34], "Rh": [2.65, 2.65, 2.65, 2.66, 2.68, 2.69, 2.7, 2.71, 2.73]}, "next_atom_beyond_those_A": 3.4, "Voronoi_volume_A3": 14.0}, "nearest_atom_to_that_site_now_A": 2.13, "Ru_to_that_A": 2.64, "over_the_lowest_form_eV": {"r²SCAN": 0.02}}, {"form": "C", "Ru": {"height_A": -3.34, "neighbours_A": {"Rh": [2.61, 2.63, 2.63, 2.64, 2.65, 2.66, 2.68, 2.69, 2.73, 2.76, 2.77]}, "next_atom_beyond_those_A": 3.75, "Voronoi_volume_A3": 14.6, "from_the_nearest_Rh_site_A": 0.02, "Bader_charge_e": 0.22}, "emptiest_Rh_site_before_it_was_emptied": {"height_A": -3.33, "neighbours_A": {"Rh": [2.66, 2.67, 2.67, 2.67, 2.67, 2.69, 2.69, 2.69, 2.7, 2.73, 2.77, 2.79]}, "next_atom_beyond_those_A": 3.79, "Voronoi_volume_A3": 13.9}, "nearest_atom_to_that_site_now_A": 2.61, "Ru_to_that_A": 2.68, "over_the_lowest_form_eV": {"r²SCAN": 0.25}}, {"form": "D", "Ru": {"height_A": -3.34, "neighbours_A": {"Rh": [2.62, 2.63, 2.63, 2.64, 2.65, 2.65, 2.65, 2.68, 2.73, 2.75, 2.79]}, "next_atom_beyond_those_A": 3.77, "Voronoi_volume_A3": 14.5, "from_the_nearest_Rh_site_A": 0.03, "Bader_charge_e": 0.22}, "emptiest_Rh_site_before_it_was_emptied": {"height_A": -3.33, "neighbours_A": {"Rh": [2.66, 2.67, 2.67, 2.67, 2.67, 2.69, 2.69, 2.69, 2.7, 2.73, 2.77, 2.79]}, "next_atom_beyond_those_A": 3.79, "Voronoi_volume_A3": 13.9}, "nearest_atom_to_that_site_now_A": 2.59, "Ru_to_that_A": 2.68, "over_the_lowest_form_eV": {"r²SCAN": 0.26}}], "lowest_form_over_the_lowest_state_of_Ru_here_eV": {"r²SCAN": 1.4, "PBEsol": 1.49, "RPBE": 1.33}, "main_hops": [{"hop": 1, "between_forms": ["C", "D"], "atoms_that_move_A": [["Ru", 2.69]], "Ru_at_the_top": {"height_A": -3.3, "neighbours_A": {"Rh": [2.43, 2.45, 2.47, 2.54, 2.88, 2.89, 2.91, 2.97]}, "next_atom_beyond_those_A": 3.46, "Voronoi_volume_A3": 17.3, "Bader_charge_e": 0.36, "moment_muB": 1.7}, "top_over_its_two_ends_eV": {"r²SCAN": [1.85, 1.84]}, "top_over_the_lowest_form_eV": {"r²SCAN": 2.1}}, {"hop": 2, "between_forms": ["one that isn't listed", "one that isn't listed"], "atoms_that_move_A": [["Ru", 2.77]], "Ru_at_the_top": {"height_A": -2.29, "neighbours_A": {"Rh": [2.43, 2.49, 2.5, 2.53]}, "next_atom_beyond_those_A": 2.79, "Voronoi_volume_A3": 16.6, "Bader_charge_e": 0.21, "moment_muB": 1.09}, "top_over_the_lowest_form_eV": {"r²SCAN": 2.14}}, {"hop": 3, "between_forms": ["one that isn't listed", "one that isn't listed"], "atoms_that_move_A": [["Rh", 2.52]], "Rh_at_the_top": {"height_A": -2.22, "neighbours_A": {"Ru": [2.48], "Rh": [2.5, 2.51, 2.54, 2.79, 2.87, 2.93, 3.02]}, "next_atom_beyond_those_A": 3.37, "Voronoi_volume_A3": 17.4, "Bader_charge_e": -0.04}, "top_over_the_lowest_form_eV": {"r²SCAN": 2.22}}], "lowest_route_along_[-101]": {"hops_in_a_repeat": 24, "repeat_A": {"[-101]": 10.75, "[1-21]": 0.0}, "highest_hop": 3, "migration_barrier_eV": {"r²SCAN": 2.22, "PBEsol": 2.44, "RPBE": 2.04}}, "lowest_route_along_[1-21]": {"hops_in_a_repeat": 24, "repeat_A": {"[-101]": 5.38, "[1-21]": 9.31}, "highest_hop": 3, "migration_barrier_eV": {"r²SCAN": 2.22, "PBEsol": 2.44, "RPBE": 2.04}}}, {"defect": "Ru as an interstitial, or on a site beside an interstitial Rh atom", "not_calculated": "The learned potential put this defect's forms, and any routes that it found, over 1 eV above another's."}], "result": {"in the perfect crystal": {"carried_in_r²SCAN_by": "Ru in place of Rh, with one Rh vacancy", "activation_energy_eV": {"r²SCAN": 3.91, "PBEsol": 4.44, "RPBE": 3.76}}, "along [-101]": {"carried_in_r²SCAN_by": "Ru in place of Rh, with one Rh vacancy", "activation_energy_eV": {"r²SCAN": 3.61, "PBEsol": 3.93, "RPBE": 3.37}}, "along [1-21]": {"carried_in_r²SCAN_by": "Ru in place of Rh, with one Rh vacancy", "activation_energy_eV": {"r²SCAN": 3.61, "PBEsol": 3.93, "RPBE": 3.37}}, "segregation_energy_eV_negative_if_bound": {"r²SCAN": 0.1, "PBEsol": 0.07, "RPBE": 0.08}, "easiest_top_over_the_lowest_state_in_the_perfect_crystal_eV": {"r²SCAN": 3.71, "PBEsol": 4.0, "RPBE": 3.44}, "easiest_direction_less_the_perfect_crystal_eV": {"r²SCAN": -0.3, "PBEsol": -0.51, "RPBE": -0.39}, "agreement": "The methods agree on the sign. In r²SCAN, PBEsol and RPBE the activation energy is lower along the interface. They span 0.21 eV, or 41% of the largest.", "with_the_segregation_energy_counted": {"about": "That difference plus the segregation energy is the change in the activation energy of the flux of Ru, while it's dilute and in equilibrium with the perfect crystal. A strongly bound one soon fills its sites, and then gains less.", "easiest_direction_less_the_perfect_crystal_eV": {"r²SCAN": -0.2, "PBEsol": -0.44, "RPBE": -0.32}, "agreement": "The methods agree on the sign. In r²SCAN, PBEsol and RPBE that flux has a lower activation energy along the interface. They span 0.24 eV, or 55% of the largest."}, "log10_rates": {"about": "The common logarithm of (kT/h) exp(−E/kT), per second, with that activation energy as E. The prefactor is assumed, and entropies and correlation are left out, so it may be off by a few powers of ten.", "at_100_C": {"easiest direction": {"r²SCAN": -35.9, "PBEsol": -40.2, "RPBE": -32.6, "spread": 7.6}, "perfect crystal": {"r²SCAN": -39.9, "PBEsol": -47.1, "RPBE": -37.9, "spread": 9.2}}, "at_400_C": {"easiest direction": {"r²SCAN": -13.9, "PBEsol": -16.3, "RPBE": -12.1, "spread": 4.2}, "perfect crystal": {"r²SCAN": -16.1, "PBEsol": -20.1, "RPBE": -15.0, "spread": 5.1}}}}, "structures": {"of": "Ru in place of Rh, with one Rh vacancy, at the interface, relaxed in r²SCAN", "cell_A": [[10.7495, 0.0, 0.0], [-5.3747, 9.3093, 0.0], [5.3747, -3.1031, 22.6404]], "interface_at_z_A": 11.32, "symbols": "N N N N N N N N N N N N N Ti Ti Ti Ti Ti Ti Ti Ti Ti Ti Ti Ti Ti Rh Rh Rh Rh Rh Rh Rh Rh Rh Rh Rh Rh Rh Rh Rh Rh Ti Ti Ti Ti Ti Ti Ti Ti Ti Ti Ti Ti Ti N N N N N N N N N N N N N Ti Ti Ti Ti Ti Ti Ti Ti Ti Ti Ti Ti Ti N N N N N N N N N N N N N Ti Ti Ti Ti Ti Ti Ti Ti Ti Ti Ti Ti Ti Rh Rh Rh Rh Rh Rh Rh Rh Rh Rh Rh Rh Rh Rh Rh Rh Rh Rh Rh Rh Rh Rh Rh Rh Rh Rh Rh Rh Rh Rh Rh Rh Rh Rh Rh Rh Rh Rh Rh Rh Rh Rh Rh Rh Rh Rh Rh Rh Rh Rh Rh Rh Rh Rh Rh Rh Rh Rh Rh Rh Rh Rh Rh Rh Rh Rh Rh Rh Rh Rh Rh Rh Rh Rh Rh Rh Rh Rh Ru", "lowest_form_A": [[9.93, 3.37, 18.46], [12.0, 1.18, 18.49], [2.04, 4.05, 18.47], [14.06, -0.97, 18.46], [4.16, 1.89, 18.52], [4.92, 4.77, 18.52], [-0.01, 6.21, 18.44], [6.21, -0.24, 18.47], [7.03, 2.67, 18.52], [7.85, 5.52, 18.47], [8.24, -2.38, 18.46], [9.1, 0.5, 18.49], [11.13, -1.67, 18.49], [8.7, 2.19, 19.66], [10.74, 0.0, 19.64], [11.54, 2.84, 19.67], [12.8, -2.11, 19.67], [2.91, 0.68, 19.66], [3.64, 3.53, 19.66], [9.51, 5.06, 19.66], [4.99, -1.45, 19.66], [5.87, 1.4, 19.66], [6.59, 4.39, 19.66], [1.61, 5.72, 19.66], [7.88, -0.72, 19.67], [4.5, 6.45, 19.66], [-0.01, 6.21, 21.76], [3.95, -0.75, 21.79], [2.63, 1.65, 21.8], [1.39, 3.95, 21.79], [2.73, 6.26, 21.79], [6.63, -0.76, 21.79], [5.28, 1.58, 21.92], [4.09, 3.95, 21.92], [5.47, 6.21, 21.8], [9.43, -0.79, 21.76], [8.0, 1.46, 21.8], [6.73, 3.8, 21.92], [8.09, 6.13, 21.79], [12.08, -0.73, 21.76], [10.71, 1.54, 21.76], [9.42, 3.81, 21.79], [7.46, 7.1, 12.38], [9.56, 4.93, 12.39], [4.93, -1.42, 12.19], [0.87, 2.85, 12.4], [1.76, 5.77, 12.39], [7.87, -0.67, 12.4], [2.87, 0.71, 12.38], [3.76, 3.59, 12.4], [4.6, 6.46, 12.39], [10.76, -0.0, 12.42], [5.75, 1.44, 12.38], [6.63, 4.26, 12.4], [8.71, 2.12, 12.39], [-1.62, 6.66, 13.5], [0.47, 4.54, 13.54], [1.24, 7.42, 13.5], [2.52, 2.38, 13.58], [3.35, 5.26, 13.6], [9.51, -1.18, 13.57], [4.55, 0.21, 13.52], [5.39, 3.1, 13.61], [6.21, 5.94, 13.59], [12.41, -0.51, 13.55], [7.44, 0.98, 13.58], [8.29, 3.81, 13.58], [10.37, 1.67, 13.57], [7.87, 5.48, 14.76], [9.94, 3.34, 14.78], [0.02, 6.22, 14.71], [12.01, 1.18, 14.79], [2.09, 4.05, 14.78], [2.91, 6.93, 14.77], [3.33, -0.98, 14.73], [4.15, 1.9, 14.78], [4.97, 4.77, 14.78], [11.17, -1.68, 14.78], [6.2, -0.24, 14.74], [7.04, 2.63, 14.78], [9.1, 0.49, 14.79], [9.52, 5.02, 16.01], [11.59, 2.86, 16.02], [1.66, 5.73, 16.01], [2.91, 0.7, 16.02], [3.73, 3.57, 16.04], [4.54, 6.45, 16.03], [4.96, -1.43, 15.99], [5.79, 1.43, 16.03], [6.62, 4.3, 16.04], [12.82, -2.15, 16.01], [7.85, -0.71, 16.02], [8.69, 2.16, 16.03], [10.75, -0.0, 16.03], [8.27, 3.83, 17.28], [10.35, 1.68, 17.26], [0.42, 4.54, 17.27], [12.4, -0.49, 17.26], [2.48, 2.37, 17.28], [3.3, 5.25, 17.28], [9.09, 6.68, 17.26], [4.55, 0.23, 17.27], [5.37, 3.1, 17.31], [6.19, 5.98, 17.28], [6.61, -1.9, 17.26], [7.45, 0.97, 17.28], [9.5, -1.18, 17.26], [-4.06, 8.57, 1.43], [-0.06, 1.55, 1.44], [-1.42, 3.89, 1.45], [-2.72, 6.27, 1.44], [-1.36, 8.58, 1.45], [2.63, 1.57, 1.42], [1.27, 3.87, 1.45], [-0.03, 6.22, 1.48], [1.35, 8.52, 1.44], [5.36, 1.56, 1.41], [3.99, 3.88, 1.41], [2.68, 6.19, 1.46], [4.02, 8.53, 1.43], [8.04, 1.55, 1.42], [6.68, 3.91, 1.41], [5.36, 6.24, 1.42], [-2.73, 7.8, 3.63], [1.29, 0.8, 3.64], [-0.07, 3.12, 3.64], [-1.4, 5.45, 3.63], [-0.04, 7.78, 3.63], [3.99, 0.81, 3.62], [2.63, 3.12, 3.62], [1.3, 5.44, 3.64], [2.65, 7.76, 3.63], [6.67, 0.79, 3.62], [5.33, 3.12, 3.62], [3.99, 5.44, 3.62], [5.33, 7.78, 3.62], [9.34, 0.79, 3.64], [8.0, 3.12, 3.62], [6.67, 5.45, 3.62], [-1.41, 7.02, 5.81], [2.62, 0.02, 5.82], [1.28, 2.34, 5.82], [-0.07, 4.68, 5.82], [1.28, 7.01, 5.82], [5.32, 0.03, 5.83], [3.98, 2.34, 5.83], [2.62, 4.66, 5.81], [3.96, 7.0, 5.82], [8.0, 0.02, 5.83], [6.65, 2.35, 5.84], [5.3, 4.68, 5.81], [6.64, 7.02, 5.81], [10.68, 0.03, 5.82], [9.34, 2.36, 5.82], [7.98, 4.69, 5.81], [-0.09, 6.26, 7.99], [4.0, -0.72, 8.02], [2.64, 1.58, 8.02], [1.25, 3.88, 8.0], [2.59, 6.19, 8.0], [6.64, -0.76, 8.05], [3.96, 3.87, 8.0], [5.28, 6.22, 8.01], [9.32, -0.77, 8.02], [7.97, 1.59, 8.02], [6.62, 3.91, 8.01], [7.96, 6.27, 7.99], [12.02, -0.73, 8.01], [10.65, 1.58, 8.02], [9.29, 3.94, 8.0], [1.14, 5.45, 10.17], [4.04, 0.78, 10.23], [2.54, 3.1, 10.29], [3.87, 5.4, 10.27], [2.59, 7.7, 10.25], [6.69, 0.76, 10.25], [5.3, 3.13, 10.28], [6.59, 5.54, 10.27], [5.3, 7.82, 10.3], [9.31, 0.77, 10.3], [7.95, 3.21, 10.29], [-1.47, 5.61, 10.17], [-2.73, 7.9, 10.21], [1.23, 0.84, 10.3], [-0.19, 3.14, 10.27], [5.33, 1.58, 8.0]], "top_of_the_easiest_route_A": [[9.93, 3.37, 18.46], [12.0, 1.18, 18.49], [2.04, 4.05, 18.47], [14.06, -0.97, 18.46], [4.16, 1.89, 18.52], [4.92, 4.77, 18.52], [-0.01, 6.21, 18.44], [6.21, -0.24, 18.47], [7.03, 2.67, 18.52], [7.85, 5.52, 18.47], [8.24, -2.38, 18.46], [9.1, 0.5, 18.49], [11.13, -1.67, 18.49], [8.7, 2.19, 19.66], [10.74, 0.0, 19.64], [11.54, 2.84, 19.67], [12.8, -2.11, 19.67], [2.91, 0.68, 19.66], [3.64, 3.53, 19.66], [9.51, 5.06, 19.66], [4.99, -1.45, 19.66], [5.87, 1.4, 19.66], [6.59, 4.39, 19.66], [1.61, 5.72, 19.66], [7.88, -0.72, 19.67], [4.5, 6.45, 19.66], [-0.01, 6.21, 21.76], [3.95, -0.75, 21.79], [2.63, 1.65, 21.8], [1.39, 3.95, 21.79], [2.73, 6.26, 21.79], [6.63, -0.76, 21.79], [5.28, 1.58, 21.92], [4.09, 3.95, 21.92], [5.47, 6.21, 21.8], [9.43, -0.79, 21.76], [8.0, 1.46, 21.8], [6.73, 3.8, 21.92], [8.09, 6.13, 21.79], [12.08, -0.73, 21.76], [10.71, 1.54, 21.76], [9.42, 3.81, 21.79], [7.39, 7.11, 12.38], [9.48, 4.9, 12.41], [4.85, -1.42, 12.39], [0.85, 2.83, 12.42], [1.64, 5.77, 12.38], [7.79, -0.7, 12.36], [2.85, 0.72, 12.4], [3.72, 3.53, 12.4], [4.55, 6.46, 12.28], [10.73, -0.02, 12.41], [5.74, 1.42, 12.44], [6.6, 4.24, 12.42], [8.66, 2.09, 12.38], [-1.69, 6.63, 13.55], [0.41, 4.52, 13.54], [1.19, 7.41, 13.54], [2.48, 2.37, 13.63], [3.29, 5.25, 13.48], [9.48, -1.21, 13.52], [4.51, 0.22, 13.6], [5.36, 3.08, 13.63], [6.16, 5.94, 13.57], [12.38, -0.51, 13.56], [7.42, 0.95, 13.6], [8.25, 3.78, 13.6], [10.33, 1.65, 13.57], [7.82, 5.47, 14.77], [9.91, 3.32, 14.78], [-0.03, 6.19, 14.75], [11.98, 1.17, 14.8], [2.06, 4.06, 14.76], [2.88, 6.92, 14.74], [3.28, -0.98, 14.78], [4.12, 1.89, 14.8], [4.93, 4.77, 14.76], [11.13, -1.7, 14.77], [6.18, -0.25, 14.77], [7.02, 2.62, 14.8], [9.08, 0.47, 14.78], [9.49, 5.01, 16.01], [11.58, 2.86, 16.02], [1.64, 5.73, 16.01], [2.88, 0.7, 16.04], [3.71, 3.58, 16.04], [4.52, 6.44, 16.02], [4.94, -1.44, 16.02], [5.78, 1.42, 16.05], [6.59, 4.29, 16.04], [12.79, -2.16, 16.02], [7.84, -0.72, 16.02], [8.68, 2.14, 16.04], [10.73, -0.01, 16.02], [8.26, 3.83, 17.29], [10.33, 1.67, 17.27], [0.41, 4.54, 17.27], [12.39, -0.49, 17.27], [2.47, 2.38, 17.28], [3.29, 5.25, 17.28], [9.08, 6.67, 17.27], [4.55, 0.23, 17.29], [5.36, 3.11, 17.31], [6.18, 5.97, 17.28], [6.6, -1.91, 17.27], [7.44, 0.96, 17.29], [9.49, -1.19, 17.26], [-4.01, 8.59, 1.42], [-0.01, 1.57, 1.43], [-1.37, 3.9, 1.45], [-2.68, 6.28, 1.45], [-1.32, 8.61, 1.44], [2.68, 1.59, 1.41], [1.31, 3.88, 1.44], [0.01, 6.23, 1.49], [1.39, 8.54, 1.44], [5.41, 1.58, 1.4], [4.03, 3.89, 1.41], [2.72, 6.2, 1.44], [4.07, 8.55, 1.42], [8.08, 1.56, 1.41], [6.72, 3.92, 1.41], [5.4, 6.25, 1.41], [-2.66, 7.82, 3.62], [1.37, 0.83, 3.61], [0.01, 3.14, 3.63], [-1.33, 5.47, 3.64], [0.02, 7.81, 3.62], [4.06, 0.84, 3.62], [2.71, 3.15, 3.61], [1.36, 5.46, 3.63], [2.72, 7.79, 3.61], [6.74, 0.82, 3.61], [5.39, 3.15, 3.61], [4.07, 5.46, 3.61], [5.41, 7.81, 3.61], [9.42, 0.82, 3.62], [8.06, 3.14, 3.62], [6.74, 5.47, 3.62], [-1.32, 7.04, 5.8], [2.73, 0.06, 5.8], [1.39, 2.38, 5.82], [0.03, 4.7, 5.81], [1.37, 7.04, 5.77], [5.41, 0.07, 5.8], [4.06, 2.41, 5.84], [2.74, 4.7, 5.81], [4.07, 7.04, 5.77], [8.1, 0.07, 5.8], [6.73, 2.41, 5.82], [5.38, 4.71, 5.82], [6.75, 7.05, 5.79], [10.79, 0.07, 5.81], [9.43, 2.39, 5.82], [8.07, 4.71, 5.82], [0.05, 6.26, 7.95], [4.12, -0.7, 7.99], [2.78, 1.62, 8.02], [1.46, 3.9, 7.98], [2.69, 6.36, 7.87], [6.78, -0.66, 7.97], [5.41, 1.65, 8.0], [5.43, 6.36, 7.94], [9.45, -0.69, 8.02], [8.08, 1.66, 8.02], [6.64, 3.97, 8.03], [8.08, 6.3, 8.0], [12.18, -0.67, 8.01], [10.78, 1.63, 8.02], [9.41, 3.97, 8.0], [1.5, 5.38, 10.09], [0.24, 7.74, 10.18], [4.17, 0.77, 10.27], [4.0, 4.62, 9.1], [2.93, 7.59, 10.28], [6.87, 0.79, 10.28], [5.47, 3.05, 10.4], [6.65, 5.5, 10.24], [5.5, 7.81, 10.28], [9.47, 0.77, 10.3], [8.09, 3.24, 10.28], [-1.27, 5.56, 10.17], [-2.56, 7.86, 10.27], [1.36, 0.8, 10.29], [-0.03, 3.16, 10.26], [2.63, 2.98, 10.37]]}, "notes_on_the_results": {"doubts": ["For Ru in place of Rh, with one Rh vacancy, at the interface: the host can rebuild around it into a structure that is 0.70 eV lower in r²SCAN, at the relaxations' settings. That was set aside, so its forms here are only metastable, and a route through rebuilt ones might have a lower top.", "For Ru in place of Rh, with one Rh vacancy, in the perfect crystal: the final single point at its highest point in any direction is magnetic, which lowers it by 0.15 eV in r²SCAN, and it wasn't relaxed in that state."]}, "run_times": ["search for forms and paths on the learned potential PET-MAD, 18 runs (107 to 187 atoms): 2 to 3,655 s each on 8 vCPUs (AMD EPYC, Intel Xeon).", "search for forms and paths on the learned potential PET-MAD, 2 runs (186 to 188 atoms): 3,276 to 11,146 s each on 16 vCPUs (AMD EPYC, Intel Xeon).", "r²SCAN relaxations of forms, paths and saddles in the DFT code, 40 runs (186 to 187 atoms): 332 to 2,466 s each on 16 vCPUs (AMD EPYC, AMD EPYC 9755, Intel Xeon, Intel Xeon 6975P-C).", "r²SCAN single point, with a search for lower electronic states, in the DFT code, 15 runs (107 to 187 atoms): 38 to 142 s each on one H100.", "PBEsol stresses of the perfect crystal, for its lattice, in the DFT code (1 atoms): 6 s on 16 vCPUs (AMD EPYC).", "PBEsol single point, with a search for lower electronic states, in the DFT code, 8 runs (107 to 187 atoms): 25 to 76 s each on one H100.", "RPBE stresses of the perfect crystal, for its lattice, in the DFT code (1 atoms): 5 s on 16 vCPUs (AMD EPYC).", "RPBE single point, with a search for lower electronic states, in the DFT code, 9 runs (107 to 187 atoms): 28 to 79 s each on one H100.", "r²SCAN single point, with a search for lower electronic states, in the DFT code (187 atoms): 116 s on one H200.", "PBEsol single point, with a search for lower electronic states, in the DFT code, 2 runs (108 to 187 atoms): 21 to 75 s each on one H200.", "r²SCAN relaxations of forms, paths and saddles in the DFT code, 6 runs (107 to 108 atoms): 222 to 502 s each on 8 vCPUs (AMD EPYC).", "RPBE single point, with a search for lower electronic states, in the DFT code (108 atoms): 22 s on one H200."]}